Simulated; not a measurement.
{"what": "One Ar atom of 50 eV hits Si(111), with one H on each top Si atom, after 5.2 exchanges per nm² of H for Cl, along the normal, as an ion from a plasma would", "aimed_at": "point 1 of an evenly scattered sequence", "series": "Other records change one of the energy, the projectile, the angle, the aim and the surface.", "method": "Born–Oppenheimer dynamics on r²SCAN forces from plane-wave PAW DFT in VASP, at a cutoff of 400 eV, with the PAW files Si_GW, H_GW, Cl_h and Ar_GW, one k-point off Γ, Gaussian smearing of 0.08 eV and no dipole correction. Our script moved the atoms by velocity Verlet, with a varying time step. The slab was relaxed in r²SCAN, to forces of 0.03 eV/Å, and starts at rest, with no thermal or zero-point motion. The Ar arrives as a neutral atom with 50 eV far from the surface, and stands for an ion that has been neutralised on its way in. The atoms at the slab's back are on weak springs, with friction and a mass of at least 16 daltons, so that they take up the shock as a deep solid would. Atoms over 4.3 Å to the side of the first contact have a weaker friction, which takes up what would have spread sideways, unless the projectile has touched them or they're off their sites. Spin-polarised states are tried as atoms come loose. They're also tried every 70 steps while a bond is broken. If a trial's state is lower, and the atom or group that gains the moment is loose, that gets the difference back as motion, having been pulled back by too high a state. Otherwise the difference is lost. Whatever comes clear of the slab is taken out of the cell, and its energy is corrected for the rest of its way by calculating it and the slab apart. The run ends 60 fs after the last atom had 1 eV or was on its way out, or at a limit of time or steps. It goes on for up to 510 fs after the hardest collision while a halogen, or a projectile heavier than He, is driven in and most of the energy is potential, since it may then rebound. If a bond has changed, an atom other than H is over 2 Å from its place, or the slab has gained or lost an atom, it's then relaxed with its back held, which is a sudden quench.", "surface": "The slab was cut from the bulk crystal, with 3 bilayers and an H-capped back. The lowest bilayer and its H are held. The modified layer is the lowest of 8,326 structures that a search on learned potentials tried, of which r²SCAN+rVV10 in our DFT code relaxed and ranked the best. It needn't be the form that a plasma leaves. For this impact it was thickened by 3.1 Å of its crystal. The cell is Si₇₂Cl₆H₁₂, over 115 Å², and 13.7 Å thick. Here only 27 atoms count as its back, and the rest are free. Before the impact, as judged by distance, 6 of the cell's 6 Cl atoms are already bonded to the host (as 6 SiCl).", "known_errors": "This is one trajectory, and no yield or mean. The first collision changes smoothly with the aim and the energy, but what leaves and what damage stays can change wholly with a shift of a few tenths of an Å, as a real surface's vibrations would bring. The surface is undamaged, where one under a plasma is soon disordered. The electrons stay in their ground state, so an ion's neutralisation energy and any heating of the electrons are left out. Along the part of its path that lies no more than 1 Å outside the slab, Lindhard and Scharff's formula puts the projectile's loss to them at 2.4 eV (5% of its energy), which is only a rough guide for so slow an atom. The usual cells' sizes and frictions were tested with the learned potential NEP89 and a ZBL repulsion, on 780 impacts of Ar at 25 to 75 eV on 13 surfaces, against cells of about 800 to 1,500 atoms, which for the amorphous ones were wider but no deeper. The projectile's fate was the same in 97%, and the energy that it kept differed by a mean 0.4% of the impact's. Where either cell lost an atom off its top, both lost as many in about 70%. The counts of broken bonds differed by 28% of their mean. This sort of impact hasn't been checked against measurements.", "doubts": ["Some of these results are doubtful; see the notes after them."], "depths": "Depths count down from the host's top, which is the highest atom of its own elements in the slab at rest, outside any loose molecule, and are negative above that. Bonds are judged by distance.", "first_atoms_near_the_line_of_flight_in_r²SCAN": [{"atom": "Cl", "depth_Å": -2.02, "off_the_line_by_Å": 1.16, "bonded_to": "1 Si", "its_shortest_bond_Å": 2.07, "Bader_charge_e": -0.74}, {"atom": "Si", "depth_Å": 0.05, "off_the_line_by_Å": 1.16, "bonded_to": "3 Si and 1 Cl", "its_shortest_bond_Å": 2.07, "Bader_charge_e": 0.72}, {"atom": "Si", "depth_Å": 0.8, "off_the_line_by_Å": 1.07, "bonded_to": "4 Si", "its_shortest_bond_Å": 2.35}, {"atom": "Si", "depth_Å": 3.15, "off_the_line_by_Å": 1.06, "bonded_to": "4 Si", "its_shortest_bond_Å": 2.35}], "outcome_in_r²SCAN": "The Ar is reflected, and keeps 2.31 eV (4.6% of its energy). Nothing else leaves within 552 fs. Once relaxed, atoms of the slab that have moved by over 1 Å: 13 Si, 6 Cl and 2 H (the deepest began 3.9 Å beneath the host's top), of which 2 took a like atom's place. The furthest move is 5.88 Å. Bonds between its remaining atoms that are broken: 21 Si–Si, 2 Si–Cl and 1 Si–H. New ones: 24 Si–Si, 2 Si–Cl and 1 Si–H (1.48 to 2.75 Å).", "the_trajectory_in_r²SCAN": {"fs": 552, "steps": 400, "the_projectile's_greatest_depth_Å": -0.02, "its_closest_approaches_Å": {"Cl": 1.62, "H": 2.32, "Si": 1.61}, "falls_to_a_lower_electronic_state": ["0.12 eV at 225 fs, of which 0.08 went back into motion"], "what_came_clear": [{"what": "Ar", "through": "the top", "clear_after_fs": 450, "kinetic_energy_far_away_eV": 2.31, "degrees_from_the_normal": 28, "turned_by_degrees": 152, "cost_of_the_rest_of_its_way_when_taken_out_eV": 0.01}], "greatest_kinetic_energy_of_one_of_the_slab's_atoms_eV": {"Si": {"in_the_trajectory": 6.98, "from_a_head-on_collision_of_two_free_atoms": 48.48}, "Cl": {"in_the_trajectory": 13.39, "from_a_head-on_collision_of_two_free_atoms": 49.82}, "H": {"in_the_trajectory": 0.99, "from_a_head-on_collision_of_two_free_atoms": 4.8}}, "where_the_energy_is_at_the_end_eV": {"the_motion_of_all_that_left": 2.31, "the_motion_of_all_that_stayed": 9.66, "potential_energy": 25.72, "taken_up_by_friction": 12.23, "lost_in_changes_of_electronic_state": 0.04, "lost_by_the_total's_error": 0.04}, "some_steps": {"columns": ["fs", "the projectile's depth, Å", "its kinetic energy, eV", "its nearest atom, Å", "the slab's kinetic energy, eV", "the potential energy, eV"], "rows": [[0.8, -5.49, 50.01, "Cl 3.66", 0.0, -0.01], [5.0, -4.84, 49.94, "Cl 3.05", 0.0, 0.06], [9.2, -4.19, 49.15, "Cl 2.46", 0.0, 0.84], [13.5, -3.55, 44.87, "Cl 1.94", 0.18, 4.91], [18.1, -2.91, 34.65, "Cl 1.63", 2.54, 12.8], [19.1, -2.78, 32.79, "Cl 1.62", 3.77, 13.43], [23.3, -2.3, 30.41, "Cl 1.82", 10.23, 9.29], [28.7, -1.75, 30.95, "Cl 2.45", 14.24, 4.74], [77.5, -0.02, 3.12, "Si 1.84", 20.45, 26.03], [195.4, -1.33, 2.68, "Cl 2.53", 12.02, 30.64], [332.3, -4.72, 2.36, "Cl 3.50", 11.5, 28.04], [443.6, -7.97, 2.33, "H 3.46", 9.97, 27.42], [484.4, null, null, null, 10.3, 26.25], [525.1, null, null, null, 10.48, 25.39]]}}, "the_hardest_collision": {"about": "The step with the greatest force on the projectile, before anything had left. Its potential energy counts from the slab at rest and the projectile far away, and is a single point in each method on r²SCAN's structures. ", "fs": 19.1, "depth_Å": -2.78, "nearest_atom": "Cl", "distance_Å": 1.62, "r²SCAN_force_eV_per_Å": 33.6, "the_projectile's_kinetic_energy_eV": 32.79, "potential_energy_eV": {"r²SCAN": 13.43, "r²SCAN+rVV10": 13.29, "PBEsol": 12.56, "RPBE": 13.54}, "the_methods'_spread": "0.98 eV, which is 2% of the impact's energy"}, "afterwards": {"about": "The slab was relaxed in r²SCAN to forces of 0.03 eV/Å, which can leave a few tenths of an eV of strain. The lasting energy is that of this slab, and of each atom or group that was taken out, relaxed and at rest, over the untouched slab's and the free projectile's. The other methods' are single points on r²SCAN's structures. One k-point couples the damage to its periodic images, so each method's value includes +0.12 eV, by which a shifted 2×2 mesh changes r²SCAN's on the same structures.", "lasting_energy_eV (negative is downhill)": {"r²SCAN": 12.4, "r²SCAN+rVV10": 12.44, "PBEsol": 10.42, "RPBE": 10.57}, "methods_on_its_sign": "they agree", "starting_places_with_no_like_atom_within_1_Å": "11 Si, 6 Cl and 2 H", "the_furthest_moves_of_over_1_Å": ["Cl from 0.99 -0.60 2.02 to 6.14 -2.66 3.99", "Cl from 2.91 2.73 2.02 to 3.08 -2.21 2.15", "Si from -0.93 0.51 -3.15 to -0.75 0.61 -7.68", "Si from -4.77 2.73 -0.05 to -8.42 1.96 0.86", "Cl from -4.77 2.73 2.02 to -8.11 1.37 2.82", "Si from -2.84 3.83 -0.80 to -5.74 3.18 -1.07", "Si from 4.84 -0.60 0.00 to 6.54 -3.00 0.43", "Si from 0.99 6.06 -0.05 to 0.67 5.91 2.53", "Si from 0.99 -0.60 -0.05 to 3.08 -2.06 0.08", "H from -0.93 2.73 1.49 to -0.47 4.97 2.57"]}, "starting_structure": {"about": "36 atoms at and beneath the first contact, relaxed in r²SCAN. All places are in Cartesian Å, with x and y from the aim, and z from the host's top. The line of flight crosses x = y = 0 at z = 4.02.", "cell": [[-5.766, 9.986, 0.0], [-5.766, -9.986, 0.0], [0.0, 0.0, 27.7]], "r²SCAN_gap_on_these_k-points_eV": 1.69, "atoms": ["Cl 0.99 -0.60 2.02", "Cl -2.85 -0.60 2.02", "Cl 2.91 2.73 2.02", "Cl 2.91 -3.93 2.02", "Cl -4.77 2.73 2.02", "H -0.93 2.73 1.49", "H -0.93 -3.93 1.49", "H 4.84 -0.60 1.49", "Si -0.93 2.73 0.00", "Si -0.93 -3.93 0.00", "Si 4.84 -0.60 0.00", "Si 0.99 -0.60 -0.05", "Si -2.85 -0.60 -0.05", "Si 2.91 2.73 -0.05", "Si 2.91 -3.93 -0.05", "Si -4.77 2.73 -0.05", "Si 0.99 6.06 -0.05", "Si -0.93 0.52 -0.80", "Si 2.92 0.50 -0.80", "Si 0.98 -2.82 -0.80", "Si 0.98 3.83 -0.80", "Si -2.84 -2.82 -0.80", "Si -2.84 3.83 -0.80", "Si -4.78 0.50 -0.80", "Si 4.84 -2.81 -0.80", "Si -0.93 0.51 -3.15", "Si 2.91 0.51 -3.15", "Si 0.99 -2.82 -3.15", "Si 0.99 3.84 -3.15", "Si -2.85 -2.82 -3.15", "Si -2.85 3.84 -3.15", "Si -4.77 0.51 -3.15", "Si 0.99 1.62 -3.94", "Si -0.93 -1.71 -3.94", "Si -2.85 1.62 -3.94", "Si 2.91 -1.71 -3.94"]}, "notes_on_the_results": {"doubts": ["The run reached its limit of steps at 552 fs, so more might yet have happened."]}, "run_times": ["r²SCAN relaxation in VASP (90 atoms): 282 s on 32 vCPUs (AMD EPYC).", "single points of a free atom or molecule in VASP, in several spin states (r²SCAN) (1 atoms): 32 s on 16 vCPUs (AMD EPYC).", "a leg of a r²SCAN trajectory in VASP, 4 runs (91 atoms): 2,574 to 7,339 s each on 32 vCPUs (AMD EPYC, Intel Xeon).", "single points in VASP (r²SCAN, r²SCAN+rVV10, PBEsol, RPBE), 3 runs (90 to 91 atoms): 149 to 410 s each on 32 vCPUs (AMD EPYC, Intel Xeon).", "single points of a free atom or molecule in VASP, in several spin states (r²SCAN, r²SCAN+rVV10, PBEsol, RPBE) (1 atoms): 54 s on 16 vCPUs (AMD EPYC).", "r²SCAN relaxation in VASP, after an impact (90 atoms): 2,067 s on 32 vCPUs (AMD EPYC).", "single point in VASP (r²SCAN), 2 runs (90 atoms): 126 to 141 s each on 32 vCPUs (AMD EPYC, Intel Xeon).", "r²SCAN single point in VASP, with Bader's charges by critic2 (90 atoms): 120 s on 32 vCPUs (Intel Xeon)."]}